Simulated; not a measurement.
{"material": "Fd-3m LaRh₂(110) on C2/m Zn₂V₂O₇(021)", "family": "metals on semiconductors and insulators", "design": {"substrate": "Zn2V2O7", "film": "LaRh2", "fit": 1}, "method": "One abrupt interface between two stoichiometric slabs in vacuum, at 0 K, with the film strained to the substrate. Indices are on the axes of each space group's standard setting. Each crystal was relaxed beforehand in r²SCAN+rVV10 in VASP. The learned potential PET-MAD ranked its faces and endings, and with D3 chose the arrangement, and but for magnetic metals and some other magnets set the film's thinning and inner displacements and each slab's far face, which DFT holds as they are. r²SCAN+rVV10 in our DFT code (PAW, 480 eV, dipole correction) relaxed up to 6 Å on each side of the interface, and the same atoms of each slab alone, for up to three pairs of endings. The values are those of the pair with the highest work of separation less the cost of its two cuts, which is the potential's less what the bare slabs gain in DFT. Band edges are those of the unstrained bulk crystals in HSE06, plus any spin–orbit shift from r²SCAN in VASP, lined up by the atoms' potentials in each slab's middle, and followed to the interface along any field there.", "check_against_measurements": {"summary": "The barriers were compared with published measurements on 249 pairs, whatever face was measured and with a pair's two barriers related by its measured gap, and were 0.45 eV off for electrons and 0.53 for holes (root mean square), with the largest misses on wide gaps. Their differences between two substrates under one metal beat predicting none, though for electrons only narrowly without the gaps of over 5 eV, but those between two metals on one substrate didn't: they were 0.44 eV off against 0.38, though 70% of those measured at 0.2 eV or more had the right sign. The works were compared with those of 62 pairs, mostly from liquid drops on ceramics or glass and then raised by 28% (the median by which the solid metals' calculated surface energies exceed their liquids' measured surface tensions), and were 0.76 J/m² too high on average, most of all on nitrides, SiC and diamond, and their differences were worse than predicting none (1.04 against 0.54 J/m²). The dipole is unchecked. Where two metals' barriers were calculated to differ by 0.65 eV or more, the measured difference was typically a third of that, so a ranking of metals is the calculation's, and may not hold in real contacts. The 25 electron barriers that were calculated at 0.6 eV or less, with 1.5 eV or more for holes, were 0.5 eV too low on average. About a fifth of the library was added after this comparison: most of its magnets, ordered alloys and semimetals, every crystal of over 24 atoms, and those with Pr, Nd or a noble gas. Eleven electron barriers with those metals, seven of them Cr's, were then 0.77 eV off, or 0.43 without Cr on BN, which was 2.2 eV too low. Three more were stopped unfinished.", "properties": {"electron barrier": {"bar": "missed, with an error in a change of substrate of 0.63 eV, against a bar of 0.40 and 1.31 for predicting no change", "least_change_taken_as_resolved": "0.65 eV"}, "hole barrier": {"bar": "missed, with an error in a change of substrate of 0.80 eV, against a bar of 0.40 and 1.71 for predicting no change", "least_change_taken_as_resolved": "0.8 eV"}}, "failed": {"a barrier's change between two metals on one substrate": "an error of 0.44 eV, against a bar of 0.40 and 0.38 for predicting no change", "work of separation": "an error in a change of 1.04 J/m², against a bar of 0.45 and 0.54 for predicting no change"}}, "known_limit": "Against measurements of liquid metals on crystals with a gap, this method's works of separation did worse than predicting no change. They are those of ideal, clean faces, and can be many times the measured ones, above all on diamond, SiC and nitrides.", "warnings": ["Nothing tests how far the two crystals would react in time, or whether this interface could be grown. Other faces, endings or oxygen contents can give very different values."], "caution": "Some of these results are doubtful; see the notes after them.", "substrate": {"formula": "Zn2V2O7", "space_group": "C2/m", "lattice_lengths_A": [6.448, 8.465, 4.968], "face": "(021)", "cells_in_the_ending": 1, "outer_planes_before_relaxing": "O, O at 1.3 Å, ZnVO at 1.7 Å, O₂ at 2.1 Å", "on_the_relaxed_bare_face": "each element's outermost atom lies at a depth of 0.0 Å for O, 1.5 Å for V and 1.8 Å for Zn", "hse06_gap_eV": 3.45, "r2scan_rvv10_gap_without_spin_orbit_coupling_eV": 2.27, "spin_orbit_coupling_included": true, "bare_ionisation_energy_eV": 8.83, "bare_electron_affinity_eV": 5.37}, "film": {"formula": "LaRh2", "space_group": "Fd-3m", "lattice_lengths_A": [7.628, 7.628, 7.628], "face": "(110)", "cells_in_the_ending": 1, "outer_planes_before_relaxing": "La₂Rh₂, Rh₂ at 1.3 Å, La₂Rh₂ at 2.7 Å", "on_the_relaxed_bare_face": "each element's outermost atom lies at a depth of 0.0 Å for La and 0.2 Å for Rh", "note": "The lattice lengths are the unstrained crystal's, and the bare levels the strained film's.", "bare_work_function_eV": 2.94}, "fit": "2 cells of LaRh₂(110) on 2 of Zn₂V₂O₇(021), with [001] along [11-2], in 82.7 Å² and 192 atoms; the film is strained by +3.2% and −2.6% in the plane and −0.2% along its normal", "values": {"electron_barrier_eV": 0.32, "hole_barrier_eV": 3.13, "work_of_separation_J_per_m2": 1.95, "shortest_distance_across_A": 2.23, "interface_dipole_eV": -2.75}, "standard_errors": {"electron_barrier_eV": 0.2, "hole_barrier_eV": 0.2, "interface_dipole_eV": 0.2}, "definitions": {"electron_barrier_eV": "The substrate's conduction edge less the Fermi level.", "hole_barrier_eV": "The Fermi level less the substrate's valence edge.", "work_of_separation_J_per_m2": "The energy to part the interface into two relaxed slabs, with the film still strained.", "shortest_distance_across_A": "The shortest distance between an atom of the substrate and one of the film.", "interface_dipole_eV": "How far joining raises the film's levels against the substrate's, from where a common vacuum level puts them.", "standard_errors": "Rough allowances for tied endings, a field in a slab, charge in r²SCAN's bands or a semimetal's gap on the k-mesh. They aren't statistical, and leave out the method's own error."}, "search": ["the learned potential PET-MAD, with D3's dispersion, relaxed 32 placings of 3 pairs of endings, and has a work of separation of 2.14 J/m² for this one", "Zn₂V₂O₇ ends, before relaxing and in one cell of its face, in O, O at 1.3 Å, ZnVO at 1.7 Å, O₂ at 2.1 Å", "LaRh₂ ends, before relaxing and in one cell of its face, in La₂Rh₂, Rh₂ at 1.3 Å, La₂Rh₂ at 2.7 Å"], "other_endings": ["in the same DFT with LaRh₂ ending in Rh₂, La₂Rh₂ at 1.3 Å, Rh₂ at 2.7 Å, which ranks 0.15 J/m² behind: electron barrier 0.31 eV, hole barrier 3.14 eV, dipole −1.84 eV and work of separation 1.80 J/m², with a bare work function of 3.84 eV for LaRh₂ and Rh–O nearest across (its joined cell's furthest atom, of O, moved 2.08 Å; less sure, for charge in r²SCAN's own bands and a rearranged joined cell)", "in the same DFT with LaRh₂ ending in Rh, La₂Rh₂ at 1.3 Å, Rh₂ at 2.7 Å (the cut goes through a plane of Rh₂, and leaves it partly filled, with Rh), which ranks 0.28 J/m² behind: electron barrier 0.36 eV, hole barrier 3.09 eV, dipole −2.62 eV and work of separation 1.64 J/m², with a bare work function of 3.12 eV for LaRh₂ and Rh–O nearest across (its joined cell's furthest atom, of O, moved 1.25 Å; less sure, for charge in r²SCAN's own bands, a rearranged joined cell and a rearranged bare slab)"], "bonding": "shortest distance across 2.23 Å (Rh–V, the film's atom first); contacts within 1.17 times their covalent radii and 0.7 Å of both atoms' shortest: Rh–V 2.4 per nm² at 2.23–2.77 Å, La–O 15.7 per nm² at 2.35–2.95 Å, Rh–O 1.2 per nm² at 2.38 Å, Rh–Zn 2.4 per nm² at 2.59–2.73 Å", "structure": {"cell_A": [[4.427, 6.414, 0.0], [-8.47, 6.414, 0.0], [0.0, 0.0, 46.08]], "symbols": "O O Zn V O O O V Zn O O O O Zn V O O O V Zn O O O O Zn V O O O V Zn O O O O Zn V O O O V Zn O O O O Zn V O O O V Zn O O O O Zn V O O O V Zn O O O O Zn V O O O V Zn O O O O Zn V O O O V Zn O O O O Zn V O O O V Zn O O O O Zn V O O O V Zn O O O O Zn V O O O V Zn O O O O Zn V O O O V Zn O O Rh Rh La La Rh Rh Rh Rh La La Rh Rh Rh Rh La La Rh Rh Rh Rh La La Rh Rh Rh Rh La La Rh Rh Rh Rh La La Rh Rh Rh Rh La La Rh Rh Rh Rh La La Rh Rh Rh Rh La La Rh Rh Rh Rh La La Rh Rh", "substrate_atoms": 132, "positions_from_the_learned_potential_A": [[3.03, 5.71, 6.9], [0.9, 4.73, 8.29], [1.15, 2.75, 8.71], [2.86, 5.23, 8.38], [-6.79, 7.35, 8.34], [-1.8, 5.16, 8.94], [-5.51, 9.8, 8.66], [-0.27, 5.83, 9.04], [-4.27, 8.54, 9.26], [-4.04, 6.63, 9.41], [-0.4, 2.64, 9.86], [0.05, 5.94, 10.74], [-4.5, 8.53, 11.32], [-4.51, 6.42, 11.42], [-0.27, 2.53, 11.61], [3.25, 4.93, 11.8], [1.44, 2.94, 11.79], [-2.33, 7.39, 12.18], [-5.39, 9.72, 12.26], [-1.15, 5.78, 12.32], [-0.96, 3.75, 12.65], [-5.63, 6.46, 13.11], [-5.25, 9.47, 13.92], [-1.35, 5.76, 14.4], [-3.22, 10.13, 14.71], [0.94, 6.2, 14.79], [-0.0, 2.15, 14.96], [-3.83, 6.57, 15.11], [0.82, 4.57, 15.26], [-0.13, 0.52, 15.43], [2.02, 3.01, 15.51], [-6.3, 7.38, 15.82], [-4.43, 10.08, 16.29], [-0.0, 0.26, 17.1], [1.87, 2.96, 17.58], [-6.45, 7.33, 17.89], [-4.3, 9.82, 17.97], [1.2, 5.77, 18.14], [-0.6, 3.77, 18.29], [-4.43, 8.19, 18.44], [1.08, 4.14, 18.61], [-3.22, 6.63, 18.69], [-5.09, 11.0, 19.0], [-7.65, 7.28, 19.47], [1.2, 3.89, 20.29], [-3.74, 6.63, 20.82], [-5.24, 10.83, 20.9], [-7.64, 7.09, 21.15], [-3.82, 9.45, 21.3], [-6.07, 7.95, 21.46], [-1.47, 5.31, 21.36], [-4.4, 7.89, 21.75], [-0.21, 3.82, 21.68], [-0.05, 1.88, 22.24], [2.61, 4.7, 22.64], [-4.23, 7.65, 23.49], [0.14, 4.69, 23.45], [-0.05, 1.79, 24.26], [1.84, 4.35, 24.05], [-7.91, 6.61, 25.22], [-4.9, 10.8, 24.99], [1.77, 2.65, 24.35], [-0.7, 4.99, 25.18], [-4.83, 8.65, 25.16], [1.23, 5.54, 25.47], [-0.94, 3.24, 25.34], [-3.42, 5.71, 6.9], [-5.55, 4.73, 8.29], [-0.87, 9.17, 8.71], [-3.59, 5.23, 8.38], [-0.34, 7.35, 8.34], [-3.82, 11.57, 8.94], [-3.49, 3.38, 8.66], [-6.72, 5.83, 9.04], [-2.25, 2.13, 9.26], [2.41, 6.63, 9.41], [-2.42, 9.06, 9.86], [-6.4, 5.94, 10.74], [-2.48, 2.12, 11.32], [1.94, 6.42, 11.42], [-2.29, 8.94, 11.61], [-3.2, 4.93, 11.8], [-0.58, 9.36, 11.79], [-0.31, 0.97, 12.18], [-3.37, 3.3, 12.26], [-7.6, 5.78, 12.32], [-2.98, 10.16, 12.65], [0.82, 6.46, 13.11], [-3.22, 3.06, 13.92], [-3.38, 12.17, 14.4], [-1.2, 3.71, 14.71], [-5.5, 6.2, 14.79], [-2.02, 8.56, 14.96], [2.62, 6.57, 15.11], [-5.63, 4.57, 15.26], [-2.15, 6.93, 15.43], [-0.0, 9.42, 15.51], [0.15, 7.38, 15.82], [-2.4, 3.66, 16.29], [-2.02, 6.68, 17.1], [-0.15, 9.38, 17.58], [-0.0, 7.33, 17.89], [-2.28, 3.41, 17.97], [-5.25, 5.77, 18.14], [-2.62, 10.19, 18.29], [2.02, 8.19, 18.44], [-5.37, 4.14, 18.61], [3.22, 6.63, 18.69], [-3.07, 4.58, 19.0], [-1.2, 7.28, 19.47], [-0.82, 10.3, 20.29], [3.26, 6.59, 20.8], [-3.39, 4.54, 21.02], [-0.94, 6.9, 21.09], [-2.27, 2.83, 21.37], [0.76, 6.96, 21.51], [-7.3, 5.58, 21.81], [2.34, 7.67, 21.88], [-1.97, 10.11, 21.91], [-1.65, 8.04, 22.19], [-4.5, 4.24, 22.74], [2.42, 7.52, 23.65], [-2.44, 9.76, 24.21], [-2.36, 7.4, 23.92], [-4.06, 4.54, 24.34], [-0.91, 7.11, 25.15], [-2.53, 5.33, 24.35], [-3.8, 3.04, 25.29], [-3.14, 11.23, 24.86], [0.87, 7.51, 24.68], [-5.39, 5.31, 25.13], [-2.99, 10.92, 26.64], [-3.59, 10.24, 39.18], [-3.81, 5.42, 39.18], [-6.3, 6.38, 38.45], [-1.12, 9.28, 38.46], [-3.7, 7.82, 37.9], [-5.82, 9.42, 37.91], [-3.78, 5.37, 36.67], [-3.63, 10.28, 36.66], [-2.04, 7.87, 35.39], [-5.38, 7.78, 35.39], [-8.03, 6.22, 35.41], [-5.91, 4.61, 35.38], [-3.66, 10.23, 33.99], [-3.75, 5.42, 33.99], [-6.4, 6.21, 32.65], [-1.01, 9.44, 32.65], [-3.7, 7.83, 32.65], [-5.82, 9.42, 32.64], [-3.74, 5.42, 31.29], [-3.66, 10.21, 31.27], [-2.02, 7.93, 29.89], [-5.34, 7.83, 30.05], [-8.03, 6.23, 29.9], [-5.89, 4.65, 29.89], [-3.65, 10.24, 28.66], [-3.63, 5.39, 28.66], [-6.14, 6.48, 27.13], [-1.44, 9.1, 26.58], [-3.68, 7.74, 27.36], [-5.84, 9.35, 27.51], [0.64, 7.03, 39.18], [0.42, 2.22, 39.18], [-2.06, 3.17, 38.45], [3.11, 6.07, 38.46], [0.53, 4.62, 37.9], [-1.58, 6.21, 37.91], [0.45, 2.16, 36.67], [0.61, 7.07, 36.66], [2.2, 4.66, 35.39], [-1.14, 4.57, 35.39], [-3.8, 3.02, 35.41], [-1.68, 1.4, 35.38], [0.58, 7.02, 33.99], [0.48, 2.21, 33.99], [-2.16, 3.0, 32.65], [3.23, 6.23, 32.65], [0.54, 4.62, 32.65], [-1.58, 6.21, 32.64], [0.45, 2.2, 31.31], [0.57, 7.03, 31.27], [2.2, 4.67, 30.0], [-1.11, 4.64, 30.0], [-3.85, 2.97, 29.88], [-1.72, 1.34, 29.85], [0.5, 6.95, 28.59], [0.45, 2.27, 28.71], [-2.26, 3.04, 27.3], [3.22, 5.85, 26.92], [0.55, 4.49, 27.38], [-1.63, 6.07, 27.19]], "relaxed_positions_A": [[3.03, 5.71, 6.9], [0.9, 4.73, 8.29], [1.15, 2.75, 8.71], [2.86, 5.23, 8.38], [-6.79, 7.35, 8.34], [-1.8, 5.16, 8.94], [-5.51, 9.8, 8.66], [-0.27, 5.83, 9.04], [-4.27, 8.54, 9.26], [-4.04, 6.63, 9.41], [-0.4, 2.64, 9.86], [0.05, 5.94, 10.74], [-4.5, 8.53, 11.32], [-4.51, 6.42, 11.42], [-0.27, 2.53, 11.61], [3.25, 4.93, 11.8], [1.44, 2.94, 11.79], [-2.33, 7.39, 12.18], [-5.39, 9.72, 12.26], [-1.15, 5.78, 12.32], [-0.96, 3.75, 12.65], [-5.63, 6.46, 13.11], [-5.25, 9.47, 13.92], [-1.35, 5.76, 14.4], [-3.22, 10.13, 14.71], [0.94, 6.2, 14.79], [-0.0, 2.15, 14.96], [-3.83, 6.57, 15.11], [0.82, 4.57, 15.26], [-0.13, 0.52, 15.43], [2.02, 3.01, 15.51], [-6.3, 7.38, 15.82], [-4.43, 10.08, 16.29], [-0.0, 0.26, 17.1], [1.87, 2.96, 17.58], [-6.45, 7.33, 17.89], [-4.3, 9.82, 17.97], [1.2, 5.77, 18.14], [-0.6, 3.77, 18.29], [-4.43, 8.19, 18.44], [1.08, 4.14, 18.61], [-3.22, 6.63, 18.69], [-5.09, 11.0, 19.0], [-7.65, 7.28, 19.47], [1.2, 3.89, 20.29], [-3.79, 6.63, 20.78], [-5.27, 10.88, 20.94], [-7.62, 7.1, 21.16], [-3.84, 9.48, 21.23], [-6.06, 8.01, 21.45], [-1.49, 5.38, 21.42], [-4.39, 7.93, 21.71], [-0.29, 3.81, 21.6], [-0.04, 1.86, 22.21], [2.75, 4.72, 22.77], [-4.23, 7.67, 23.46], [0.15, 4.54, 23.38], [-0.1, 1.83, 24.34], [1.73, 4.29, 24.0], [-8.03, 6.51, 25.24], [-5.03, 10.6, 25.19], [1.73, 2.58, 24.31], [-0.73, 5.16, 25.44], [-4.99, 8.41, 25.2], [1.22, 5.57, 25.35], [-0.85, 3.36, 25.52], [-3.42, 5.71, 6.9], [-5.55, 4.73, 8.29], [-0.87, 9.17, 8.71], [-3.59, 5.23, 8.38], [-0.34, 7.35, 8.34], [-3.82, 11.57, 8.94], [-3.49, 3.38, 8.66], [-6.72, 5.83, 9.04], [-2.25, 2.13, 9.26], [2.41, 6.63, 9.41], [-2.42, 9.06, 9.86], [-6.4, 5.94, 10.74], [-2.48, 2.12, 11.32], [1.94, 6.42, 11.42], [-2.29, 8.94, 11.61], [-3.2, 4.93, 11.8], [-0.58, 9.36, 11.79], [-0.31, 0.97, 12.18], [-3.37, 3.3, 12.26], [-7.6, 5.78, 12.32], [-2.98, 10.16, 12.65], [0.82, 6.46, 13.11], [-3.22, 3.06, 13.92], [-3.38, 12.17, 14.4], [-1.2, 3.71, 14.71], [-5.5, 6.2, 14.79], [-2.02, 8.56, 14.96], [2.62, 6.57, 15.11], [-5.63, 4.57, 15.26], [-2.15, 6.93, 15.43], [0.0, 9.42, 15.51], [0.15, 7.38, 15.82], [-2.4, 3.66, 16.29], [-2.02, 6.68, 17.1], [-0.15, 9.38, 17.58], [0.0, 7.33, 17.89], [-2.28, 3.41, 17.97], [-5.25, 5.77, 18.14], [-2.62, 10.19, 18.29], [2.02, 8.19, 18.44], [-5.37, 4.14, 18.61], [3.22, 6.63, 18.69], [-3.07, 4.58, 19.0], [-1.2, 7.28, 19.47], [-0.82, 10.3, 20.29], [3.26, 6.56, 20.78], [-3.41, 4.56, 21.05], [-0.92, 6.95, 21.1], [-2.2, 2.89, 21.24], [0.76, 7.04, 21.57], [-7.26, 5.6, 21.79], [2.41, 7.74, 21.83], [-1.98, 10.17, 21.98], [-1.73, 8.09, 22.12], [-4.45, 4.21, 22.79], [2.49, 7.69, 23.63], [-2.54, 10.02, 24.0], [-2.42, 7.16, 23.73], [-4.02, 4.46, 24.41], [-0.9, 7.13, 24.86], [-2.49, 5.24, 24.4], [-3.8, 2.96, 25.36], [-3.4, 11.17, 24.92], [0.86, 7.5, 24.42], [-5.18, 5.34, 25.25], [-2.96, 10.73, 26.58], [-3.62, 10.1, 39.31], [-3.83, 5.28, 39.31], [-6.32, 6.24, 38.58], [-1.15, 9.14, 38.58], [-3.73, 7.68, 38.03], [-5.84, 9.28, 38.04], [-3.8, 5.23, 36.79], [-3.65, 10.14, 36.79], [-2.06, 7.73, 35.51], [-5.4, 7.64, 35.52], [-8.06, 6.08, 35.53], [-5.94, 4.47, 35.5], [-3.68, 10.09, 34.12], [-3.77, 5.28, 34.12], [-6.42, 6.07, 32.77], [-1.03, 9.3, 32.77], [-3.72, 7.69, 32.77], [-5.84, 9.28, 32.77], [-3.77, 5.32, 31.4], [-3.68, 10.05, 31.38], [-2.0, 7.84, 30.02], [-5.33, 7.69, 30.13], [-8.07, 6.05, 30.06], [-5.93, 4.5, 30.0], [-3.7, 10.08, 28.75], [-3.71, 5.25, 28.75], [-6.24, 6.24, 27.29], [-1.51, 8.84, 26.49], [-3.65, 7.57, 27.42], [-5.89, 9.14, 27.52], [0.62, 6.89, 39.31], [0.4, 2.08, 39.31], [-2.09, 3.03, 38.58], [3.09, 5.93, 38.58], [0.51, 4.48, 38.03], [-1.61, 6.07, 38.04], [0.43, 2.02, 36.79], [0.58, 6.93, 36.79], [2.18, 4.52, 35.51], [-1.17, 4.43, 35.52], [-3.82, 2.88, 35.53], [-1.7, 1.26, 35.5], [0.55, 6.88, 34.12], [0.46, 2.07, 34.12], [-2.19, 2.86, 32.77], [3.2, 6.09, 32.77], [0.51, 4.48, 32.77], [-1.61, 6.07, 32.77], [0.44, 2.04, 31.42], [0.54, 6.89, 31.41], [2.17, 4.52, 30.19], [-1.14, 4.46, 30.18], [-3.84, 2.89, 30.07], [-1.74, 1.24, 30.0], [0.48, 6.9, 28.72], [0.47, 1.97, 28.82], [-2.26, 2.93, 27.36], [2.94, 5.69, 27.09], [0.53, 4.35, 27.77], [-1.58, 5.9, 27.37]], "largest_force_eV_per_A": 0.026}, "notes_on_the_results": {"warnings": ["The Fermi level has reached r²SCAN's own conduction band, whose carriers hold it back, so the barriers are less sure. The edges are read just behind the relaxed atoms.", "The joined cell has rearranged, moving an atom of O in Zn₂V₂O₇ by 1.8 Å, and another search could end elsewhere."]}, "run_times": ["structure search with the learned potential PET-MAD and D3 (192 atoms): 623 s on 16 vCPUs (Intel Xeon).", "r²SCAN+rVV10 potentials and edges of a bulk crystal in our DFT code (11 atoms): 6 s on 16 vCPUs (AMD EPYC).", "HSE06 band edges of a bulk crystal in our DFT code (11 atoms): 8 s on 16 vCPUs (AMD EPYC).", "r²SCAN+rVV10 relaxation of a slab in our DFT code, 7 runs (60 to 192 atoms): 137 to 1,379 s each on 16 vCPUs (AMD EPYC, Intel Xeon).", "r²SCAN+rVV10 single point of a slab in our DFT code, 3 runs (192 atoms): 374 to 829 s each on 60 vCPUs (Intel Xeon).", "r²SCAN+rVV10 single point of a slab in our DFT code, 4 runs (60 to 132 atoms): 128 to 731 s each on 16 vCPUs (AMD EPYC, Intel Xeon)."]}